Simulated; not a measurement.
{"formula": "Zr6TaRh5", "space_group": "Immm", "property": "orbital make-up of the electronic states", "method": {"name": "r²SCAN, with Löwdin's projections of the states", "program": "our DFT code", "known_error": "In our tests on 61 crystals, our DFT code and VASP agreed within 0.05 eV on a centre and 1 point on a share nine times in ten, but another choice of orbitals often changes a share by 10 to 60% of itself, and typically moves a centre by 0.1 eV, or by 0.3 for an early metal's d and 0.7 for a metal's p."}, "notes": ["Our DFT code projects the states on free atoms' orbitals, made orthogonal by Löwdin's method, and our own script averages over energy, so counts and shares are approximate.", "A shell's centre is the mean energy of the middle 80% of its filled states, over all its element's atoms, and its marks are the means around their 10% and 90% points. Its count includes its share of the bonds, so a formally empty shell has one too.", "Energies are from the Fermi level, and states are counted down to −12 eV, or −17 for Zr 4d and Ta 5d. A shell may have gaps between its marks, so its centre is a mean and needn't be a level. Weight in a distant band can pull a mark far out, and the centre too.", "Densities of states are of both spins, and are converged to about 5%, except beside narrow peaks and in dips. Those at the Fermi level are averaged over about 0.1 eV, so beside a steep edge they take in its tail.", "The rest of the states lies in shells that aren't named, such as most elements' outer s, or in no orbital, as between the atoms. Most metals' empty p shells aren't projected on, so their neighbours' counts and shares take in part of that weight.", "These states are calculated without spin–orbit coupling, which would split Ta 5d."], "structure": {"cell": {"a": 4.64, "b": 6.691, "c": 13.869}, "sites": [["Zr", "4g", 0, 0.2522, 0], ["Zr", "8l", 0, 0.2492, 0.3325], ["Ta", "2b", 0, 0.5, 0.5], ["Rh", "2c", 0.5, 0.5, 0], ["Rh", "4i", 0, 0, 0.1677], ["Rh", "4j", 0.5, 0, 0.3309]], "relaxed_in": "r²SCAN", "starting_structure": "a guess, made by putting other elements into a known structure and scaling its cell"}, "values": {"filled_shells": {"Zr 4d": {"electrons_per_atom": 2.9, "centre_eV": -2.66, "lower_mark_eV": -4.5, "upper_mark_eV": -0.5}, "Ta 5d": {"electrons_per_atom": 4.3, "centre_eV": -1.43, "lower_mark_eV": -3.8, "upper_mark_eV": -0.4}, "Rh 4d": {"electrons_per_atom": 8.3, "centre_eV": -3.18, "lower_mark_eV": -4.4, "upper_mark_eV": -1.6}}, "states_at_the_fermi_level_per_eV_per_atom": 0.76, "mean_states_per_eV_per_atom_in_ranges_from_the_fermi_level": {"−1.5 to 0 eV": 0.72, "−0.3 to 0 eV": 0.62, "0 to 0.3 eV": 0.8, "0 to 1.5 eV": 1.07}, "shares_at_the_fermi_level_percent": {"Zr 4d": 43, "Rh 4d": 36, "Ta 5d": 8, "the rest": 13}, "states_at_the_fermi_level_per_eV_per_atom_of_its_element": {"Zr 4d": 0.66, "Ta 5d": 0.73, "Rh 4d": 0.66}}, "ground_state": {"method": "r²SCAN", "program": "our DFT code", "energy_above_hull_meV_per_atom": 75, "magnetic_order": "none"}, "notes_on_the_results": {"notes": ["Within 1.5 eV of the Fermi level the density of states, per eV and atom and averaged over about 0.1 eV, is highest (1.41) at +1.30 eV. Within 1.5 eV of the Fermi level it is lowest (0.54) at −1.10 eV."]}, "run_times": {"this_property": ["Our DFT code, r²SCAN single point with density of states (12 atoms, 8×8×8 k-mesh, 15×15×15 k-mesh for the density of states): 79 s on 16 vCPUs (AMD EPYC)."]}}